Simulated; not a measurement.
{"formula": "Y2CuSn3", "space_group": "Fmmm", "property": "Bader charges", "method": {"name": "r²SCAN, with Bader's analysis of the density", "program": "our DFT code", "known_error": "In our tests on over 100 crystals, our DFT code's and VASP's mean charges of an element differed by 0.01 e in the median, and by about 0.3 e at most, in perchlorates, where our DFT code's match a calculation with all the electrons."}, "notes": ["Sites are numbered by element in the order of the structure's list, and are given only where an element's atoms differ by 0.05 e or more.", "A Bader charge is not an oxidation state: in a salt it's usually smaller, and in an alloy it also counts how the atoms share the space.", "Our own script averages the atoms' charges, and gives any maximum of the density on a bond between two like atoms of a non-metal or metalloid to those atoms.", "Electrons between the atoms, as in an electride, count as an atom's unless the density has a maximum there.", "The values leave out spin–orbit coupling."], "structure": {"cell": {"a": 8.257, "b": 9.056, "c": 15.719}, "sites": [["Y", "8f", 0.25, 0.25, 0.25], ["Y", "8g", 0.2385, 0, 0], ["Cu", "8i", 0, 0, 0.329], ["Sn", "8i", 0, 0, 0.1725], ["Sn", "16m", 0, 0.2283, 0.4122]], "relaxed_in": "r²SCAN", "starting_structure": "a guess, made by putting other elements into a known structure and scaling its cell"}, "values": {"mean_charges_e": {"Y": 1.6, "Cu": -0.54, "Sn": -0.89}, "charges_of_unlike_sites_e": {"Sn1": -0.96, "Sn2": -0.85}, "mean_basin_volumes_Å3": {"Y": 18.0, "Cu": 19.1, "Sn": 30.6}}, "ground_state": {"method": "r²SCAN", "program": "our DFT code", "energy_above_hull_meV_per_atom": 155, "magnetic_order": "none"}, "run_times": {"this_property": ["Our DFT code, r²SCAN single point with Bader charges (12 atoms, 288 k-points): 43 s on 4 vCPUs (AMD EPYC)."]}}